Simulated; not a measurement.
{"property": "how strain changes a point defect's energies", "host": "wurtzite GaN", "formula": "GaN", "defect": "Si on a site of Ga paired with a vacancy of Ga", "symbol": "Si_Ga–v_Ga", "method": "Plane-wave PAW DFT, in a supercell of 300 sites with one k-point at Γ, Gaussian smearing of 0.01 eV and no symmetry, at 0 K and without vibrations, dispersion or spin–orbit coupling. Each charge starts from its own lowest site, structure and spin, which a search of many sites, rebonded shapes and random moves had found in r²SCAN and HSE06, without strain and with an older build. HSE06 relaxed the atoms to 0.005 eV/Å without strain, and to 0.01 at each strain of the series. DD-r²SCAN and r²SCAN each moved the atoms again, without strain. Each method has its own lattice and elastic constants, and its cutoff's middle is 510 eV in HSE06, 570 eV in DD-r²SCAN and 570 eV in r²SCAN. DD-r²SCAN is a dielectric-dependent global hybrid on r²SCAN, whose 18.4% of exact exchange is the inverse of r²SCAN's optical permittivity. G₀W₀ gives only the slope of the host's gap, on r²SCAN's orbitals and lattice and among 6×6×2 k-points, and warned that its gap or screening isn't converged. Each relaxed cell was searched for lower electronic states, with an open shell's net spin held. A strained one starts from the unstrained structure and magnetic order, so another form may come lower under strain. Dipoles come from the stress less the perfect supercell's, averaged over the defect's own symmetry. Charged formation energies have Kumagai and Oba's correction, with r²SCAN's static permittivity and its slope in the strain. Their dipoles take the band edge's own slope, in place of the program's estimated offset.", "known_error": "Against measurements, and as a share of their mean size, HSE06 missed the volumes of 12 dopants in Si, Ge, GaAs and diamond by 20% on average, the pressure shifts of 16 levels in Si, Ge, GaAs and InP by 19%, and the traceless dipoles of 6 defects in Si and diamond by 26%, with every clear sign right. Most of those levels' shifts are largely the band's own. No other host was checked, and so no oxide or nitride.", "definitions": "Strain and stress are positive in tension. The conventional cell's a lies along x and its b in the plane of x and y, and tensors are listed as xx, yy, zz, yz, xz and xy. The elastic dipole is minus the formation energy's slope in the strain, with the atoms' chemical potentials fixed. The relaxation volume is that energy's slope in the pressure, where 1 Å³ is 6.24 meV/GPa. It's the crystal's change of volume at a fixed number of sites. An atom's listed neighbours are only its nearest, and may leave out bonds that are over about a tenth longer. So these volumes and the series leave out the new site that a vacancy's atom may take elsewhere, which its formation volume and enthalpy would include. A charged defect's values depend on where its electrons go, and have the Fermi level tied to the valence band's top unless they name the conduction band. Where a strain splits either edge, dipoles and slopes take its mean, while the series takes the highest valence state and the lowest conduction one. Under biaxial strain the crystal is a film on the named plane with a free face, and under uniaxial stress a bar along the named direction with free sides, both by linear elasticity. Slopes are for the printed orientation under each equivalent plane or direction. The series takes at each sign the one that lowers the energy most, as if the defect could turn. Each charge is oriented and turned by itself, so the difference of two charges' printed slopes needn't be a level's. The values hold only for the printed form and its copies under the host's symmetry. Any form on an unlike site or along an unlike bond (basal instead of along c, or the reverse) wasn't strained, though it can lie close in energy and have slopes of the other sign.", "notes": ["At the charge 0: Another spin lay close in the search, so the spin is uncertain.", "By the search it can also take the charge +1, at which it wasn't strained."], "host_crystal": {"space_group": "P6_3mc", "a_b_c_Å": {"HSE06": [3.185, 3.185, 5.178], "DD-r²SCAN": [3.171, 3.171, 5.157], "r²SCAN": [3.184, 3.184, 5.184]}, "volume_per_atom_Å3": {"HSE06": 11.37, "DD-r²SCAN": 11.23, "r²SCAN": 11.38}, "bulk_modulus_GPa": {"HSE06": 199, "DD-r²SCAN": 209, "r²SCAN": 196}, "elastic_constants_in_HSE06_GPa": {"C11": 368, "C12": 134, "C13": 96, "C33": 402, "C44": 101, "C66": 117}, "band_gap_eV": {"HSE06": 3.22, "DD-r²SCAN": 3.81, "r²SCAN": 2.37}, "gap_under_pressure_meV_per_GPa": {"HSE06": 38.6, "DD-r²SCAN": 37.6, "r²SCAN": 35.7, "G₀W₀": 46.2}, "dipole_to_add_per_unit_charge_for_the_conduction_band_in_HSE06_eV": [5.9, 5.9, 11.2, 0.0, 0.0, 0.0]}, "states": [{"charge": 0, "net_spin_μB": 2, "structure_in_HSE06": {"point_group_within_0.04_Å": "1", "in_words": "One Si has 4 N at 1.69 to 1.80 Å, and lies on a site of Ga, which in the perfect crystal has 4 neighbours at a mean 1.95 Å. A site of Ga, which in the perfect crystal has 4 neighbours at a mean 1.95 Å, is empty, with 1 N at 2.03 Å and 3 N at 2.19 to 2.21 Å from its middle. The host's other largest moves are N by 0.30 Å. The largest moments, in μB, are 0.74 on N and 0.74 on N.", "nearest_atoms_Å": ["Si 0.78 1.39 -0.01", "N -0.64 0.71 -0.64", "N 0.85 3.10 -0.57", "N 0.82 1.38 1.79", "N 2.27 0.55 -0.58", "N -0.78 -1.42 2.05", "N 1.01 -2.43 -0.70", "N -2.59 -2.44 -0.71"]}, "Bader_charges_and_volumes_in_HSE06": "Si +3.12 e and 3.5 Å³; the perfect host's Ga +1.69 e and 9.1 Å³; the perfect host's N -1.69 e and 13.7 Å³", "elastic_dipole_eV": {"HSE06": [-4.1, -1.1, -4.0, -0.9, -0.2, 1.8], "DD-r²SCAN": [-4.4, -1.4, -4.1, -0.9, -0.2, 1.8], "r²SCAN": [-5.4, -1.2, -6.2, -1.0, -0.1, 1.7]}, "relaxation_volume_Å3": {"HSE06": -2.5, "DD-r²SCAN": -2.5, "r²SCAN": -3.5}, "slopes_of_the_formation_energy": {"meV_per_%_of_biaxial_strain": {"(0 0 1)": {"HSE06": 33, "DD-r²SCAN": 38, "r²SCAN": 38}}, "meV_per_%_of_strain_under_uniaxial_stress": {"[1 0 0]": {"HSE06": 31, "DD-r²SCAN": 33, "r²SCAN": 41}, "[1 1 0]": {"HSE06": -20, "DD-r²SCAN": -18, "r²SCAN": -21}, "[0 1 0]": {"HSE06": 22, "DD-r²SCAN": 23, "r²SCAN": 18}}}}, {"charge": -1, "net_spin_μB": 1, "structure_in_HSE06": {"point_group_within_0.04_Å": "1", "in_words": "One Si has 4 N at 1.69 to 1.81 Å, and lies on a site of Ga, which in the perfect crystal has 4 neighbours at a mean 1.95 Å. A site of Ga, which in the perfect crystal has 4 neighbours at a mean 1.95 Å, is empty, with 4 N at 2.09 to 2.23 Å from its middle. The host's other largest moves are N by 0.32 Å. The largest moments, in μB, are 0.75 on N.", "nearest_atoms_Å": ["Si 0.78 1.39 -0.01", "N -0.65 0.74 -0.64", "N 0.81 1.39 1.79", "N 2.27 0.55 -0.58", "N 0.85 3.11 -0.57", "N 0.91 -2.39 -0.68", "N -0.80 -1.40 2.11", "N -2.60 -2.44 -0.71"]}, "Bader_charges_and_volumes_in_HSE06": "Si +3.12 e and 3.5 Å³", "elastic_dipole_eV": {"HSE06": [-5.6, -1.5, -2.6, -0.2, -0.7, 1.0], "DD-r²SCAN": [-6.0, -1.8, -2.8, -0.2, -0.7, 1.0], "r²SCAN": [-7.2, -2.4, -3.3, -0.2, -0.9, 1.1]}, "relaxation_volume_Å3": {"HSE06": -2.6, "DD-r²SCAN": -2.7, "r²SCAN": -3.5}, "relaxation_volume_with_the_Fermi_level_at_the_conduction_band_Å3": {"HSE06": -8.8, "DD-r²SCAN": -8.7, "r²SCAN": -9.2}, "slopes_of_the_formation_energy": {"meV_per_%_of_biaxial_strain": {"(0 0 1)": {"HSE06": 59, "DD-r²SCAN": 65, "r²SCAN": 80}}, "meV_per_%_of_strain_under_uniaxial_stress": {"[1 0 0]": {"HSE06": 47, "DD-r²SCAN": 50, "r²SCAN": 59}, "[1 1 0]": {"HSE06": -5, "DD-r²SCAN": -3, "r²SCAN": -1}, "[0 1 0]": {"HSE06": 18, "DD-r²SCAN": 19, "r²SCAN": 23}}}}, {"charge": -2, "net_spin_μB": 0, "structure_in_HSE06": {"point_group_within_0.1_Å": "1", "in_words": "One Si has 4 N at 1.68 to 1.81 Å, and lies on a site of Ga, which in the perfect crystal has 4 neighbours at a mean 1.95 Å. A site of Ga, which in the perfect crystal has 4 neighbours at a mean 1.95 Å, is empty, with 4 N at 2.13 to 2.25 Å from its middle. The host's other largest moves are N by 0.34 Å.", "nearest_atoms_Å": ["Si -0.81 -1.37 -0.01", "N -0.97 0.18 -0.64", "N -0.80 -1.40 1.79", "N 0.66 -2.24 -0.58", "N -2.27 -2.30 -0.56", "N 2.56 0.38 -0.69", "N 0.81 3.40 -0.69", "N 0.82 1.37 2.17"]}, "Bader_charges_and_volumes_in_HSE06": "Si +3.12 e and 3.5 Å³", "elastic_dipole_eV": {"HSE06": [-3.9, -2.2, -1.4, 0.1, -0.1, 1.7], "DD-r²SCAN": [-4.3, -2.7, -1.6, 0.1, -0.1, 1.7], "r²SCAN": [-5.0, -3.4, -1.9, 0.1, -0.1, 1.6]}, "relaxation_volume_Å3": {"HSE06": -2.0, "DD-r²SCAN": -2.2, "r²SCAN": -2.8}, "relaxation_volume_with_the_Fermi_level_at_the_conduction_band_Å3": {"HSE06": -14.4, "DD-r²SCAN": -14.3, "r²SCAN": -14.2}, "slopes_of_the_formation_energy": {"meV_per_%_of_biaxial_strain": {"(0 0 1)": {"HSE06": 54, "DD-r²SCAN": 62, "r²SCAN": 75}}, "meV_per_%_of_strain_under_uniaxial_stress": {"[1 0 0]": {"HSE06": 30, "DD-r²SCAN": 32, "r²SCAN": 36}, "[1 1 0]": {"HSE06": -7, "DD-r²SCAN": -4, "r²SCAN": 1}, "[0 1 0]": {"HSE06": 32, "DD-r²SCAN": 35, "r²SCAN": 39}}}}], "levels": [{"transition": "(0/-1)", "above_the_valence_band_eV": {"HSE06": 1.5, "DD-r²SCAN": 1.79, "r²SCAN": 1.03}, "growth_of_its_distance_from_the_valence_band_meV_per_GPa": {"HSE06": -1, "DD-r²SCAN": -1, "r²SCAN": 0}, "growth_of_its_distance_from_the_conduction_band_meV_per_GPa": {"HSE06": 39, "DD-r²SCAN": 39, "r²SCAN": 36}}, {"transition": "(-1/-2)", "above_the_valence_band_eV": {"HSE06": 1.92, "DD-r²SCAN": 2.23, "r²SCAN": 1.45}, "growth_of_its_distance_from_the_valence_band_meV_per_GPa": {"HSE06": 4, "DD-r²SCAN": 3, "r²SCAN": 4}, "growth_of_its_distance_from_the_conduction_band_meV_per_GPa": {"HSE06": 35, "DD-r²SCAN": 34, "r²SCAN": 31}}], "agreement_of_the_methods": "Each of the defect's volumes and slopes has 3 methods. Of the 18 that aren't close to zero, they agree on every sign, and their range is a median 20% of the largest size. They agree on the order of the charges' volumes.", "series_in_HSE06": {"hydrostatic_pressure": {"volume_change_%": [-1.5, 0.0, 1.5], "pressure_GPa": [3.09, 0.0, -2.88], "band_gap_eV": [3.341, 3.225, 3.11], "charge_0": {"change_in_formation_energy_meV": [-55, 0, 37], "mean_distance_from_Si_to_its_4_nearest_N_Å": [1.767, 1.775, 1.782], "mean_distance_from_an_empty_site_of_Ga_to_its_neighbours_Å": [2.127, 2.161, 2.192]}, "charge_-1": {"change_in_formation_energy_meV": [-58, 0, 40], "mean_distance_from_Si_to_its_4_nearest_N_Å": [1.768, 1.775, 1.782], "mean_distance_from_an_empty_site_of_Ga_to_its_neighbours_Å": [2.127, 2.159, 2.191]}, "charge_-2": {"change_in_formation_energy_meV": [-48, 0, 28], "mean_distance_from_Si_to_its_4_nearest_N_Å": [1.767, 1.774, 1.781], "mean_distance_from_an_empty_site_of_Ga_to_its_neighbours_Å": [2.136, 2.168, 2.199]}, "(0/-1)_above_the_valence_band_eV": [1.494, 1.497, 1.499], "(-1/-2)_above_the_valence_band_eV": [1.933, 1.923, 1.912]}, "biaxial_strain_on_(0 0 1)": {"strain_%": [-2.0, -1.0, 0.0, 1.0, 2.0], "stress_GPa": [-9.77, -4.71, 0.0, 4.37, 8.4], "volume_change_per_unit_strain": 1.52, "band_gap_eV": [3.321, 3.282, 3.225, 3.094, 2.944], "rise_of_the_valence_top_beyond_its_mean_slope_meV": [15, 4, 0, 62, 137], "charge_0": {"change_in_formation_energy_meV": [-138, -50, 0, 16, 2], "mean_distance_from_Si_to_its_4_nearest_N_Å": [1.762, 1.768, 1.775, 1.781, 1.788], "mean_distance_from_an_empty_site_of_Ga_to_its_neighbours_Å": [2.089, 2.125, 2.161, 2.196, 2.23]}, "charge_-1": {"change_in_formation_energy_meV": [-208, -81, 0, -20, -87], "mean_distance_from_Si_to_its_4_nearest_N_Å": [1.762, 1.768, 1.775, 1.781, 1.788], "mean_distance_from_an_empty_site_of_Ga_to_its_neighbours_Å": [2.085, 2.122, 2.159, 2.196, 2.234]}, "charge_-2": {"change_in_formation_energy_meV": [-209, -80, 0, -86, -231], "mean_distance_from_Si_to_its_4_nearest_N_Å": [1.761, 1.767, 1.774, 1.78, 1.787], "mean_distance_from_an_empty_site_of_Ga_to_its_neighbours_Å": [2.095, 2.131, 2.168, 2.206, 2.243]}, "(0/-1)_above_the_valence_band_eV": [1.427, 1.466, 1.497, 1.46, 1.407], "(-1/-2)_above_the_valence_band_eV": [1.923, 1.925, 1.923, 1.858, 1.78]}, "uniaxial_stress_along_[1 0 0]_unless_another_is_named": {"strain_%": [-1.0, 0.0, 1.0], "stress_GPa": [-3.15, 0.0, 3.02], "volume_change_per_unit_strain": 0.52, "band_gap_eV": [3.206, 3.225, 3.166], "rise_of_the_valence_top_beyond_its_mean_slope_meV": [39, 0, 36], "charge_0": {"direction": ["[1 0 0]", null, "[1 1 0]"], "change_in_formation_energy_meV": [-37, 0, -25], "mean_distance_from_Si_to_its_4_nearest_N_Å": [1.772, 1.775, 1.776], "mean_distance_from_an_empty_site_of_Ga_to_its_neighbours_Å": [2.147, 2.161, 2.173]}, "charge_-1": {"direction": ["[1 0 0]", null, "[1 1 0]"], "change_in_formation_energy_meV": [-93, 0, -46], "mean_distance_from_Si_to_its_4_nearest_N_Å": [1.772, 1.775, 1.776], "mean_distance_from_an_empty_site_of_Ga_to_its_neighbours_Å": [2.146, 2.159, 2.174]}, "charge_-2": {"direction": ["[0 1 0]", null, "[1 1 0]"], "change_in_formation_energy_meV": [-116, 0, -83], "mean_distance_from_Si_to_its_4_nearest_N_Å": [1.771, 1.774, 1.775], "mean_distance_from_an_empty_site_of_Ga_to_its_neighbours_Å": [2.156, 2.168, 2.182]}, "(0/-1)_above_the_valence_band_eV": [1.44, 1.497, 1.475], "(-1/-2)_above_the_valence_band_eV": [1.901, 1.923, 1.886]}}, "run_times": ["HSE06 relaxation and search for lower states of the perfect supercell, in the DFT code (300 atoms): 44 s on one H100.", "HSE06 relaxation and search for lower states, in the DFT code, 3 runs (299 atoms): 48 to 61 s each on one H100.", "HSE06 relaxations and searches for lower states under strain of the perfect supercell, in the DFT code, 5 runs (300 atoms): 83 to 145 s each on one H200.", "HSE06 relaxations and searches for lower states under strain, in the DFT code, 3 runs (299 atoms): 326 to 342 s each on one H100.", "DD-r²SCAN relaxation and search for lower states of the perfect supercell, in the DFT code (300 atoms): 58 s on one H200.", "DD-r²SCAN relaxation and search for lower states, in the DFT code, 3 runs (299 atoms): 66 to 72 s each on one H100.", "r²SCAN relaxation and search for lower states of the perfect supercell, in the DFT code (300 atoms): 103 s on 32 vCPUs (AMD EPYC).", "r²SCAN relaxation and search for lower states, in the DFT code, 3 runs (299 atoms): 150 to 531 s each on 32 vCPUs (AMD EPYC 9755)."]}